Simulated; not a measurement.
{"property": "local vibrational modes of a defect", "host": "diamond", "formula": "C", "defect": "B on a site of C paired with Si on a site of C", "symbol": "B_C–Si_C", "charge": "+1", "space_group_of_the_host": "Fd-3m", "series": ["Local modes of B on a site of C paired with another defect, in diamond", "Local modes of B_C–Si_C in diamond, by charge", "Local modes of B_C–Si_C(+1) across hosts"], "method": "Every value is calculated by DFT, and not measured, in the plane-wave PAW program VASP 6.6.1, and is in the meta-GGA r²SCAN unless it's under another method's name. The cell has 96 sites, on the lattice of r²SCAN in our DFT code, with one mean-value k-point, a cutoff of 500 eV and the PAW files B_GW, C_GW_new and Si. Its charge has a uniform background, and its forces no correction for that. Each run began with a rough one in PBEsol, from neutral atoms, whose mismatch in charge can set off a BRMIX warning there. The form and spin that it starts from were the lowest at this charge in HSE06, in a search of many sites, shapes and spins in our DFT code, on an earlier build, in which this charge is stable for some Fermi levels. That leaves out states whose carrier spreads into the host's bands. Such a search misses a lower form in about 4% of cases. r²SCAN relaxed that start, and moved the light atom (B#1) by ±0.02 Å along three axes. The other force constants began as the perfect supercell's in r²SCAN, with guessed springs for new bonds. Those that a local mode needs were then calculated, by further moves along it, until at least 95% of it lay along calculated moves. That analysis is by our own code. To compare methods, the screened hybrid HSE06 and the GGAs PBEsol and RPBE were each set to relax the defect in that cell, and to move one light atom there along its stiffest axis. All keep that one lattice. Each method's own would change its values. There is no dispersion term, spin–orbit coupling, temperature or zero-point expansion of the lattice.", "lab_check": "For modes of heavier atoms, r²SCAN passed a check against 45 measured lines in semiconductors, with none in an oxide. It found no mode for one. Its harmonic values of the rest were 2.0% off on average and 9% at worst, and its changes between defects in one host were 8% off, with the right sign in 269 of the 270 that were over 3%. HSE06 was about 2% off, and PBEsol and RPBE 3 to 4% too low. Over both H and heavier atoms, 45 isotope shifts were 4.6% off. Most of the measured lines were read in abstracts, reviews and tables, and no mode in a gap of the host's bands was among them.", "known_error": "In 95 defects in oxides, nitrides and other crystals with wide gaps, a cell of about twice this size changed local modes by 0.5% on average and 2.6% at most, but for one that relaxed otherwise. A 2×2×2 k-mesh changed those of about 120 defects by 0.2% on average and 3% at most. Harder PAW files at 950 eV changed 115 defects' modes by 0.5% on average and 7% at most. Moving every atom changed three defects' by at most 0.2%. A mode near a band's edge can count as local in one cell and not in another, and one can be missed if it's weakly localised, above all in a gap, or if it lies mostly on a displaced neighbour. Under 1,000 cm⁻¹ HSE06's values, which come from its forces, are now and then rough. ", "definitions": "A local mode here lies outside the perfect crystal's phonon bands (over 1% above their top, or in a gap and 2.5% clear of them), and has at least 30% of its kinetic energy on the light atoms and their neighbours. The defect's other atoms may have modes of their own, which are given apart, and only where they were calculated and lie over 2% above the bands. The point group is that of the atoms within about 3 Å of the defect, to 0.05 Å. Modes that it makes degenerate are given as one, at their mean, since the cell's shape and its k-points can split them, and can lower the point group too. Wavenumbers are harmonic unless they're called anharmonic, and are for each element's commonest isotope. Whether a mode shows in infrared absorption or Raman scattering isn't calculated. A light atom's force constants and own wavenumbers are with every other atom held, along its three principal axes, and aren't lines of a spectrum. Its quartiles are those of the wavenumbers among which its kinetic energy along that axis is shared once all atoms move. Inside the host's bands these are rough, since they rest mostly on the perfect crystal's force constants, and are no sharp lines. A small v is a vacancy.", "notes": ["In the search this charge was not stable in r²SCAN, so it may not occur in equilibrium."], "structure_in_r²SCAN": {"shape": "One B lies 0.37 Å from a 4-fold site of C, with 3 C at 1.52 to 1.53 Å and 1 Si at 1.88 Å. One Si lies on a 4-fold site of C, with 3 C at 1.72 to 1.73 Å and 1 B at 1.88 Å. Those two atoms are 1.88 Å apart.", "point_group": "C3v", "atoms_Å": {"B#1": "0.000 0.000 0.000", "C#2": "-0.697 0.690 -1.164", "C#3": "-0.694 -1.171 0.690", "C#4": "1.175 0.689 0.691", "Si#5": "1.075 -1.093 -1.089"}, "largest_force_left_eV/Å": 0.003}, "electrons_in_r²SCAN": {"net_spin_μB": 0, "least_gap_within_one_spin_at_the_k_point_eV": 1.2, "energies_of_other_net_spins_above_it_unrelaxed_eV": {"2 μB": 1.11}}, "top_of_the_host's_phonon_bands_in_r²SCAN": "1349 cm⁻¹, from the force constants of a perfect cell of 216 sites.", "local_modes": "In r²SCAN none was found about B#1, whose motion is shared among the host's own modes, or only weakly localised.", "light_atoms_in_r²SCAN": [{"atom": "B#1", "neighbours_Å": {"C#2": 1.522, "C#3": 1.526, "C#4": 1.528, "Si#5": 1.88}, "principal_axes": [{"axis": "0.62 -0.24 0.74", "force_constant_eV/Å²": 42.9, "own_wavenumber_cm⁻¹": 1029, "quartiles_cm⁻¹": [690, 1030, 1320]}, {"axis": "-0.59 -0.77 0.24", "force_constant_eV/Å²": 42.4, "own_wavenumber_cm⁻¹": 1023, "quartiles_cm⁻¹": [690, 1030, 1320]}, {"axis": "-0.51 0.59 0.62", "force_constant_eV/Å²": 27.4, "own_wavenumber_cm⁻¹": 822, "quartiles_cm⁻¹": [770, 870, 900]}]}], "own_wavenumber_of_B#1_along_its_stiffest_axis": {"by_method_cm⁻¹": {"r²SCAN": 1029, "HSE06": 1031, "PBEsol": 1019, "RPBE": 1025}, "methods'_range_as_%_of_their_mean": 1.2}, "bonds_by_method_Å": {"mean from B#1 to C#2, C#3 and C#4": {"r²SCAN": 1.525, "HSE06": 1.526, "PBEsol": 1.528, "RPBE": 1.527}}, "host_crystal": {"primitive_cell_Å": ["0.0000 1.7799 -1.7799", "-1.7799 -1.7799 0.0000", "0.0000 1.7799 1.7799"], "supercell_matrices": {"96 sites": [[2, 4, 4], [0, 4, 1], [-2, 0, 3]]}}, "run_times": ["r²SCAN relaxation, force constants and local modes, in VASP, in the small cell (96 atoms): 1,654 s on 16 vCPUs (AMD EPYC).", "HSE06 relaxation and displacements, in VASP, in the small cell (96 atoms): 720 s on 16 vCPUs (Intel Xeon).", "PBEsol relaxation and displacements, in VASP, in the small cell (96 atoms): 177 s on 16 vCPUs (AMD EPYC).", "RPBE relaxation and displacements, in VASP, in the small cell (96 atoms): 127 s on 16 vCPUs (AMD EPYC).", "r²SCAN single point at another spin, in VASP, in the small cell (96 atoms): 65 s on 16 vCPUs (AMD EPYC)."]}